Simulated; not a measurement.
{"series": "Pairs of an interstitial O with a defect on a site of Si in 4H-SiC, at the charge -1", "what_changes": "the partner", "about": "These values are gathered from the members' own records, and the series may have further members that aren't given here. A pair of members is compared in the methods that have both. The methods disagree on it if two put it in opposite orders, each by more than any stated margin, and it's otherwise too close to tell if one is within that margin. Signs are counted likewise. A percentage is null where the mean size is within the margin. Agreement between methods doesn't show that they're right.", "quantities": [{"quantity": "the relaxation volume with the Fermi level tied to the valence band's edge, in Å³", "methods_and_checks": ["Plane-wave PAW DFT, from supercells' stresses, with each method on its own lattice. Against measurements, and as a share of their mean size, HSE06 missed the volumes of 12 dopants in Si, Ge, GaAs and diamond by 20% on average, the pressure shifts of 16 levels in Si, Ge, GaAs and InP by 19%, and the traceless dipoles of 6 defects in Si and diamond by 26%, with every clear sign right. Most of those levels' shifts are largely the band's own. No other host was checked, and so no oxide or nitride."], "members": [{"member": "Al on a site of Si", "HSE06": 13.7, "DD-r²SCAN": 13.8, "r²SCAN": 13.8}, {"member": "As on a site of Si", "HSE06": 11.4, "DD-r²SCAN": 11.7, "r²SCAN": 12.0}, {"member": "B on a site of Si", "HSE06": 3.1, "DD-r²SCAN": 3.3, "r²SCAN": 3.3}, {"member": "Be on a site of Si", "HSE06": 8.2, "DD-r²SCAN": 8.4, "r²SCAN": 8.4, "HSEsol": 8.0}, {"member": "Ga on a site of Si", "HSE06": 14.9, "DD-r²SCAN": 14.9, "r²SCAN": 15.1}, {"member": "Mg on a site of Si", "HSE06": 16.7, "DD-r²SCAN": 16.7, "r²SCAN": 16.8}, {"member": "P on a site of Si", "HSE06": 7.0, "DD-r²SCAN": 7.2, "r²SCAN": 7.4}, {"member": "Sc on a site of Si", "HSE06": 19.8, "DD-r²SCAN": 19.9, "r²SCAN": 19.9}, {"member": "a vacancy of Si", "HSE06": 1.3, "DD-r²SCAN": 1.5, "r²SCAN": 1.5}], "agreement": {"margin": 0.7, "all methods": {"on_each_member's_sign": {"agree": 9, "disagree": 0}, "on_each_pair's_order": {"agree": 36, "disagree": 0}}, "DD-r²SCAN against HSE06": {"on_each_member's_sign": {"agree": 9, "disagree": 0}, "on_each_pair's_order": {"agree": 36, "disagree": 0}, "mean_difference": 0.144, "mean_absolute_difference_as_percent_of_the_mean_size": 1.4, "mean_absolute_difference_in_changes_between_members_as_percent_of_their_mean_size": 1.5}, "r²SCAN against HSE06": {"on_each_member's_sign": {"agree": 9, "disagree": 0}, "on_each_pair's_order": {"agree": 36, "disagree": 0}, "mean_difference": 0.233, "mean_absolute_difference_as_percent_of_the_mean_size": 2.2, "mean_absolute_difference_in_changes_between_members_as_percent_of_their_mean_size": 2.3}}}]}